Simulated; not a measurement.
{"property": "ideal tensile strength", "host": "W", "host_structure": "bcc", "load": "tension along [1 0 0]", "guest": "Nb on 1 of 16 W sites", "cell": "W15Nb", "series": ["The ideal strength of bcc W in tension along [1 0 0], with a guest on 1 of 16 W sites", "The ideal strength of bcc W in tension along [1 0 0], by its share of Nb on W sites"], "definition": "The crystal is stretched along [1 0 0], which is z, with its atoms and the other five stresses relaxed. The x axis is along [0 1 0]. The guests form an ordered, neutral superlattice, whether or not so much would dissolve. Its planes of guests can set the peak, so a random solution's strength may be quite different. The ideal strength is the first peak of the true stress against the engineering strain, along a path that keeps the cell's periodicity and the symmetry that the load leaves. It is an upper bound for a crystal with no defects, and real ones usually fail far below it.", "method": "r²SCAN, PBEsol and RPBE each relaxed the crystal and followed its own path, in VASP 6.6.1 (a patched build), in a cell of 16 atoms with 432 k-points and Methfessel–Paxton smearing of 0.2 eV. All values are from plane waves to 600 eV and the PAW datasets W_sv_GW and Nb_sv_GW. Stresses were corrected for the basis's Pulay stress. An optimiser of ours relaxed whatever the load's symmetry leaves free, until what was left should change the stress by about 1% or 0.02 GPa, though a point, even the peak, can be some 6% high where the crystal is about to give way. The highest point was then nudged, within that symmetry, and relaxed again more tightly. A fall of under 2% or 0.12 GPa isn't counted as a peak. The peak is the highest calculated point, so its strain can be off by half a step, and its stress can be about 2% low. The runs had no spin, and at the highest stress a start from parallel moments found no lower state. With no load, the cell was also relaxed from a shake, which found nothing over 0.015 eV lower. The pure host's path, on its own usual k-mesh, was tested near its highest stress, and further back if it was unstable there. The test took the phonons by finite displacements (Phonopy), at the 32 wavevectors of a supercell of 32 atoms with 216 k-points, and long waves in every direction from the elastic constants under that stress. It misses instabilities at other wavevectors, and any that has healed by that strain. Wavevectors are in the conventional cell's reciprocal vectors. There is no spin–orbit coupling, zero-point motion or temperature.", "known_errors": "Values of this sort haven't been checked against measurements. In a sample of cases, a finer k-mesh with less smearing moved most peaks by under 1%, but several metals' by up to 7%. Where a curve pauses, the mesh can also decide whether that pause counts as the first peak, and so change the value severalfold. Single points in a second code, our DFT code, on the same structures gave most peak stresses within 2%, and all over 1 GPa within 6%. A metal's first slope is less certain than its peak. In tests of a metal with a guest, the finer mesh moved changes from the pure host of under 20% by up to 2 percentage points, so a smaller change means little.", "peak_stress_GPa": {"r2SCAN": 32.6, "PBEsol": 30.2, "RPBE": 27.8}, "strain_at_the_peak_percent": {"r2SCAN": 17.5, "PBEsol": 15.0, "RPBE": 15.0}, "how_the_path_ends": {"r2SCAN, PBEsol and RPBE": "The stress passes through a smooth peak."}, "earlier_instability": "Whether a distortion that the path forbids sets in earlier wasn't tested. In r²SCAN, in the pure host, no tested phonon or long wave is clearly unstable at a strain of 12.5%, where the stress is 96% of its highest.", "pure_host_peak_stress_on_the_same_k_points_GPa": {"r2SCAN": 32.3, "PBEsol": 29.8, "RPBE": 27.4}, "agreement_on_the_change": "Every method is within 2 percentage points of zero.", "unstrained_crystal": {"space_group": "Pm-3m (221)", "conventional_cell_to_which_the_indices_refer_as_a_mean_over_the_supercell": {"r2SCAN": {"a_ang": 3.174}, "PBEsol": {"a_ang": 3.16}, "RPBE": {"a_ang": 3.202}}, "volume_that_the_guest_adds_good_to_about_1_r2SCAN_ang3": 1.7, "structure_r2SCAN": {"cell_ang": [[0.0, 6.348, 0.0], [6.348, 0.0, 0.0], [0.0, 0.0, -6.348]], "atoms_ang": ["W 1.593 4.755 -4.755", "W 4.755 1.593 -4.755", "W 0.000 0.000 -3.174", "W 1.593 1.593 -1.593", "W 3.174 0.000 0.000", "W 0.000 3.174 0.000", "W 1.593 1.593 -4.755", "W 3.174 3.174 -3.174", "W 4.755 1.593 -1.593", "W 1.593 4.755 -1.593", "W 3.174 3.174 0.000", "W 4.755 4.755 -4.755", "W 0.000 3.174 -3.174", "W 3.174 0.000 -3.174", "W 4.755 4.755 -1.593", "Nb 0.000 0.000 0.000"]}}, "path_r2SCAN": {"columns": ["strain_percent", "stress_GPa", "energy_meV_per_atom", "volume_change_percent", "strain_along_x_percent", "strain_along_y_percent", "the_W–W_bond_that_stretches_most_ang"], "rows": ["0.0 | 0.0 | 0.0 | 0.0 | 0.0 | 0.0 | 3.186", "1.0 | 4.39 | 2.2 | 0.5 | -0.3 | -0.3 | 3.22", "2.5 | 10.4 | 13.3 | 1.2 | -0.6 | -0.6 | 3.269", "5.0 | 18.6 | 49.1 | 2.3 | -1.3 | -1.3 | 3.353", "7.5 | 24.9 | 102.0 | 3.3 | -2.0 | -2.0 | 3.437", "10.0 | 29.3 | 167.1 | 4.2 | -2.7 | -2.7 | 3.524", "12.5 | 31.4 | 238.2 | 4.9 | -3.5 | -3.5 | 3.616", "15.0 | 32.5 | 311.8 | 5.3 | -4.3 | -4.3 | 3.72", "17.5 | 32.6 | 385.6 | 5.7 | -5.1 | -5.1 | 3.836", "18.8 | 32.1 | 421.8 | 5.9 | -5.6 | -5.6 | 3.899", "20.0 | 31.1 | 457.0 | 5.9 | -6.0 | -6.0 | 3.964"]}, "path_PBEsol_strain_percent_and_stress_GPa": "0.0 -0.01; 1.0 4.09; 2.5 9.9; 5.0 18.1; 7.5 24.2; 10.0 28.3; 12.5 29.7; 15.0 30.2; 17.5 30.0; 20.0 26.9", "path_RPBE_strain_percent_and_stress_GPa": "0.0 -0.01; 1.0 3.82; 2.5 9.13; 5.0 16.4; 7.5 22.1; 10.0 25.7; 12.5 27.1; 15.0 27.8; 17.5 27.6; 20.0 25.4", "at_the_highest_stress_r2SCAN": {"space_group": "P4/mmm (123)", "stresses_xx_yy_zz_yz_xz_xy_GPa_tension_positive": [0.0, 0.0, 32.6, 0.0, 0.0, 0.0], "bonds_in_the_cell_with_their_lengths_unstrained_and_here_ang": ["4 W–W: 3.19 to 3.84", "2 W–Nb: 3.17 to 3.73", "6 W–W: 3.17 to 3.73", "4 W–W: 3.16 to 3.62", "16 W–W: 2.75 to 2.87", "8 W–W: 2.75 to 2.86", "8 W–Nb: 2.76 to 2.87", "3 more sets", "4 W–Nb: 3.17 to 3.01", "8 W–W: 3.16 to 3.00", "8 W–W: 3.19 to 3.02"], "structure": {"cell_ang": [[0.0, 6.022, 0.0], [6.022, 0.0, 0.0], [0.0, 0.0, -7.459]], "atoms_ang": ["W 1.512 4.510 -5.541", "W 4.510 1.512 -5.541", "W 0.000 0.000 -3.729", "W 1.512 1.512 -1.918", "W 3.011 0.000 0.000", "W 0.000 3.011 0.000", "W 1.512 1.512 -5.541", "W 3.011 3.011 -3.729", "W 4.510 1.512 -1.918", "W 1.512 4.510 -1.918", "W 3.011 3.011 0.000", "W 4.510 4.510 -5.541", "W 0.000 3.011 -3.729", "W 3.011 0.000 -3.729", "W 4.510 4.510 -1.918", "Nb 0.000 0.000 0.000"]}}, "run_times": ["r²SCAN relaxation of the crystal, in VASP, 2 runs (1 atoms): 32 to 237 s each on 16 vCPUs (AMD EPYC).", "r²SCAN relaxations of the crystal with its guest, in VASP (16 atoms): 1,569 s on 32 vCPUs (AMD EPYC).", "r²SCAN relaxations along the path, in VASP, 3 runs (16 atoms): 1,076 to 1,701 s each on 32 vCPUs (AMD EPYC, Intel Xeon).", "r²SCAN relaxations along the path, in VASP, 2 runs (1 atoms): 268 to 558 s each on 16 vCPUs (AMD EPYC, Intel Xeon).", "r²SCAN phonons and stiffness of the unstrained crystal, in VASP (32 atoms): 3,227 s on 32 vCPUs (AMD EPYC).", "r²SCAN phonons and stiffness of the strained crystal, in VASP (32 atoms): 3,021 s on 32 vCPUs (AMD EPYC).", "r²SCAN single point at the peak, and a trial of moments, in VASP (16 atoms): 1,008 s on 32 vCPUs (AMD EPYC).", "PBEsol relaxation of the crystal, in VASP (16 atoms): 349 s on 32 vCPUs (AMD EPYC).", "PBEsol relaxations along the path, in VASP, 3 runs (16 atoms): 440 to 1,366 s each on 32 vCPUs (AMD EPYC, Intel Xeon).", "PBEsol relaxation of the crystal, in VASP (1 atoms): 34 s on 16 vCPUs (Intel Xeon).", "PBEsol relaxations along the path, in VASP (1 atoms): 265 s on 16 vCPUs (AMD EPYC).", "RPBE relaxation of the crystal, in VASP (16 atoms): 241 s on 32 vCPUs (AMD EPYC).", "RPBE relaxations along the path, in VASP, 2 runs (16 atoms): 1,184 to 1,435 s each on 32 vCPUs (AMD EPYC).", "RPBE relaxation of the crystal, in VASP (1 atoms): 74 s on 16 vCPUs (AMD EPYC).", "RPBE relaxations along the path, in VASP (1 atoms): 141 s on 16 vCPUs (Intel Xeon)."]}